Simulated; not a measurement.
{"property": "local vibrational modes of a defect", "host": "β-Ga₂O₃", "formula": "Ga2O3", "defect": "Sn on a site of Ga paired with an interstitial H", "symbol": "Sn_Ga–H_i", "charge": "0", "space_group_of_the_host": "C2/m", "series": ["Local modes of an interstitial H paired with another defect, in β-Ga₂O₃", "Local modes of Sn_Ga–H_i in β-Ga₂O₃, by charge", "Local modes of Sn_Ga–H_i(0) across hosts"], "method": "Every value is calculated by DFT, and not measured, in the plane-wave PAW program VASP 6.6.1, and is in the meta-GGA r²SCAN unless it's under another method's name. The cell has 80 sites, on the lattice of r²SCAN in our DFT code, with one mean-value k-point, a cutoff of 500 eV and the PAW files Ga_d_GW, H_GW, O_GW_new and Sn_d. Each run began with a rough one in PBEsol. The form and spin that it starts from were the lowest at this charge in HSE06, in a search of many sites, shapes and spins in our DFT code, on an earlier build, in which this charge is stable for some Fermi levels. That leaves out states whose carrier spreads into the host's bands. Such a search misses a lower form in about 4% of cases. r²SCAN relaxed that start, and moved the light atom (H#1) by ±0.02 Å along three axes. The other force constants began as the perfect supercell's in r²SCAN, with guessed springs for new bonds. Those that a local mode needs were then calculated, by further moves along it, until at least 95% of it lay along calculated moves. That analysis is by our own code. To compare methods, the screened hybrid HSE06 and the GGAs PBEsol and RPBE were each set to relax the defect in that cell, and to move it there along the highest of those modes, up to three (only the highest of a degenerate set), allowing for a small change in their shape. All keep that one lattice. Each method's own would change its values. There is no dispersion term, spin–orbit coupling, temperature or zero-point expansion of the lattice.", "lab_check": "For modes of H, r²SCAN passed a check against 43 measured lines, mostly stretches, in Si, Ge, III–V and II–VI compounds and oxides. Taking the anharmonic fundamental where one is given, it was 3.3% off on average and 12% at worst, and its changes between defects in one host were 15% off, with the right sign in all 61 that were over 3%. Ten of those stretches have only a harmonic value, which was 5% too high on average. With the same anharmonic shifts, HSE06 was about 4% off (mostly too high), PBEsol 6% (mostly too low) and RPBE 3%. Over both H and heavier atoms, 45 isotope shifts were 4.6% off. Most of the measured lines were read in abstracts, reviews and tables, and no mode in a gap of the host's bands was among them.", "known_error": "In 95 defects in oxides, nitrides and other crystals with wide gaps, a cell of about twice this size changed local modes by 0.5% on average and 2.6% at most, but for one that relaxed otherwise. A 2×2×2 k-mesh changed those of about 120 defects by 0.2% on average and 3% at most. Harder PAW files at 950 eV changed 115 defects' modes by 0.5% on average and 7% at most. Moving every atom changed three defects' by at most 0.2%. A mode near a band's edge can count as local in one cell and not in another, and one can be missed if it's weakly localised, above all in a gap, or if it lies mostly on a displaced neighbour. Under 1,000 cm⁻¹ HSE06's values, which come from its forces, are now and then rough. ", "definitions": "A local mode here lies outside the perfect crystal's phonon bands (over 1% above their top, or in a gap and 2.5% clear of them), and has at least 30% of its kinetic energy on the light atoms and their neighbours. The defect's other atoms may have modes of their own, which are given apart, and only where they were calculated and lie over 2% above the bands. The point group is that of the atoms within about 3 Å of the defect, to 0.05 Å. Modes that it makes degenerate are given as one, at their mean, since the cell's shape and its k-points can split them, and can lower the point group too. Wavenumbers are harmonic unless they're called anharmonic, and are for each element's commonest isotope. Whether a mode shows in infrared absorption or Raman scattering isn't calculated. A light atom's force constants and own wavenumbers are with every other atom held, along its three principal axes, and aren't lines of a spectrum. Its quartiles are those of the wavenumbers among which its kinetic energy along that axis is shared once all atoms move. Inside the host's bands these are rough, since they rest mostly on the perfect crystal's force constants, and are no sharp lines. A small v is a vacancy.", "notes": ["In the search this charge was not stable in r²SCAN, so it may not occur in equilibrium."], "structure_in_r²SCAN": {"shape": "One Sn lies on a 6-fold site of Ga, with 6 O at 2.02 to 2.12 Å. One H lies between the sites, with 2 Ga at 1.69 Å. Those two atoms are 2.72 Å apart.", "point_group": "Cs", "atoms_Å": {"H#1": "0.000 0.000 0.000", "Ga#2": "-0.919 -1.374 -0.372", "Ga#3": "-0.926 1.367 -0.379", "Sn#4": "-0.852 0.001 2.580"}, "largest_force_left_eV/Å": 0.005}, "electrons_in_r²SCAN": {"net_spin_μB": 0, "least_gap_within_one_spin_at_the_k_point_eV": 2.84, "energies_of_other_net_spins_above_it_unrelaxed_eV": {"2 μB": 3.14}}, "top_of_the_host's_phonon_bands_in_r²SCAN": "809 cm⁻¹, from the force constants of a perfect cell of 170 sites. Those lack the long-range field of the longest longitudinal optical waves, which may lie higher, or in a gap. Without that field a gap among the optical bands can also close, and a mode in it then isn't listed.", "local_modes": [{"r²SCAN_wavenumber_cm⁻¹": 1680, "degeneracy": 1, "lies": "108% above the host's phonon bands", "motion": "H#1 moves to and fro between Ga#2 and Ga#3, lengthening one distance as it shortens the other: an asymmetric stretch.", "shares_of_its_kinetic_energy": {"H#1": 0.97}, "moves_for_a_longest_of_1": {"H#1": "0.00 1.00 0.00"}, "changes_of_bonds_with_those_moves": {"H#1–Ga#2": 0.82, "H#1–Ga#3": -0.81}, "isotopes_in_r²SCAN": [{"change": "D in place of H at H#1", "wavenumber_cm⁻¹": 1207, "shift_cm⁻¹": -473.0, "ratio_of_H's_to_D's": 1.392}], "by_method_cm⁻¹": {"r²SCAN": 1680, "HSE06": 1645, "PBEsol": 1574, "RPBE": 1641}, "methods'_range_as_%_of_their_mean": 6.5}, {"r²SCAN_wavenumber_cm⁻¹": 1530, "degeneracy": 1, "lies": "89% above the host's phonon bands", "shares_of_its_kinetic_energy": {"H#1": 0.97}, "moves_for_a_longest_of_1": {"H#1": "0.95 0.00 0.31"}, "changes_of_bonds_with_those_moves": {"H#1–Ga#2": 0.59, "H#1–Ga#3": 0.6}, "isotopes_in_r²SCAN": [{"change": "D in place of H at H#1", "wavenumber_cm⁻¹": 1100, "shift_cm⁻¹": -430.6, "ratio_of_H's_to_D's": 1.392}], "by_method_cm⁻¹": {"r²SCAN": 1530, "HSE06": 1517, "PBEsol": 1431, "RPBE": 1483}, "methods'_range_as_%_of_their_mean": 6.7}, {"r²SCAN_wavenumber_cm⁻¹": 1062, "degeneracy": 1, "lies": "31% above the host's phonon bands", "motion": "H#1 moves across its bonds to Ga#2 and Ga#3: a bend, or wag.", "shares_of_its_kinetic_energy": {"H#1": 0.89}, "moves_for_a_longest_of_1": {"H#1": "-0.31 0.00 0.95"}, "isotopes_in_r²SCAN": [{"change": "D in place of H at H#1", "no_value": "It then mixes with other modes, or no longer counts as local."}], "by_method_cm⁻¹": {"r²SCAN": 1062, "HSE06": 1049, "PBEsol": 988, "RPBE": 1006}, "methods'_range_as_%_of_their_mean": 7.1}], "light_atoms_in_r²SCAN": [{"atom": "H#1", "neighbours_Å": {"Ga#2": 1.694, "Ga#3": 1.694}, "angle_between_them_°": 108, "principal_axes": [{"axis": "0.00 -1.00 0.00", "force_constant_eV/Å²": 10.2, "own_wavenumber_cm⁻¹": 1659, "quartiles_cm⁻¹": [1680, 1680, 1680]}, {"axis": "0.95 0.00 0.30", "force_constant_eV/Å²": 8.5, "own_wavenumber_cm⁻¹": 1514, "quartiles_cm⁻¹": [1530, 1530, 1530]}, {"axis": "-0.30 0.00 0.95", "force_constant_eV/Å²": 3.85, "own_wavenumber_cm⁻¹": 1019, "quartiles_cm⁻¹": [1060, 1060, 1060]}], "harmonic_zero_point_energy_saved_by_D_meV": 75}], "bonds_by_method_Å": {"mean from H#1 to Ga#2 and Ga#3": {"r²SCAN": 1.694, "HSE06": 1.704, "PBEsol": 1.715, "RPBE": 1.7}}, "host_crystal": {"primitive_cell_Å": ["0.0000 3.0398 0.0000", "-1.3888 0.0000 5.6410", "6.1283 -1.5199 0.0022"], "supercell_matrices": {"80 sites": [[-1, 1, -1], [2, 0, -1], [-3, -1, -1]]}}, "run_times": ["r²SCAN relaxation, force constants and local modes, in VASP, in the small cell (81 atoms): 2,355 s on 16 vCPUs (Intel Xeon).", "HSE06 relaxation and displacements, in VASP, in the small cell (81 atoms): 3,990 s on 32 vCPUs (AMD EPYC).", "PBEsol relaxation and displacements, in VASP, in the small cell (81 atoms): 538 s on 16 vCPUs (Intel Xeon).", "RPBE relaxation and displacements, in VASP, in the small cell (81 atoms): 650 s on 16 vCPUs (AMD EPYC).", "r²SCAN single point at another spin, in VASP, in the small cell (81 atoms): 420 s on 16 vCPUs (AMD EPYC)."]}